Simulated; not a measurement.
{"series": "The (10-10) films of Ru (hcp) with both faces ending in Ru that, as cut, lies 0.78 Å above the next layer", "what_changes": "the thickness", "about": "These values are gathered from the members' own records, and the series may have further members that aren't given here. A pair of members is compared in the methods that have both. The methods disagree on it if two put it in opposite orders, each by more than any stated margin, and it's otherwise too close to tell if one is within that margin. Signs are counted likewise. A percentage is null where the mean size is within the margin. Agreement between methods doesn't show that they're right.", "quantities": [{"quantity": "the ballistic conductance per area along [1-210], in 1/(fΩ m²)", "methods_and_checks": [{"for": ["0.23 nm, of Ru2", "1.17 nm, of Ru10", "1.41 nm, of Ru12", "1.88 nm, of Ru16", "2.35 nm, of Ru20", "3.05 nm, of Ru26"], "about": "Plane-wave DFT in VASP, for perfect, free-standing cuts through the crystal, relaxed in r²SCAN in their shortest repeat, and scaled to each other method's lattice. Sizes are nominal. The ballistic conductance counts the open channels at 300 K, and isn't a resistivity. It hasn't been checked against measurements."}, {"for": ["0.47 nm, of Ru4", "0.70 nm, of Ru6", "0.94 nm, of Ru8"], "about": "Plane-wave DFT in VASP, for perfect, free-standing cuts through the crystal, relaxed in r²SCAN in their shortest repeat, and scaled to each other method's lattice. PBEsol+SOC has spin–orbit coupling. Sizes are nominal. The ballistic conductance counts the open channels at 300 K, and isn't a resistivity. It hasn't been checked against measurements."}], "members": [{"member": "0.23 nm, of Ru2", "note": "The density hadn't fully settled in the relaxation's last step, so the structure and the moments that are listed with it are less sure. It has moments in r²SCAN, unlike the bulk in these runs. r²SCAN tends to overestimate a metal's moments, so they may be too large or spurious.", "r²SCAN": 2.05, "PBEsol": 2.31, "RPBE": 2.26}, {"member": "0.47 nm, of Ru4", "r²SCAN": 1.5, "PBEsol": 1.54, "RPBE": 1.48, "PBEsol+SOC": 1.43}, {"member": "0.70 nm, of Ru6", "note": "It has moments in r²SCAN, unlike the bulk in these runs. r²SCAN tends to overestimate a metal's moments, so they may be too large or spurious. The methods differ by over half on the largest moment, which is part of their spread.", "r²SCAN": 1.61, "PBEsol": 1.86, "RPBE": 1.73, "PBEsol+SOC": 1.76}, {"member": "0.94 nm, of Ru8", "note": "It has moments in r²SCAN, unlike the bulk in these runs. r²SCAN tends to overestimate a metal's moments, so they may be too large or spurious. The methods differ by over half on the largest moment, which is part of their spread.", "r²SCAN": 1.39, "PBEsol": 1.36, "RPBE": 1.33, "PBEsol+SOC": 1.33}, {"member": "1.17 nm, of Ru10", "note": "It has moments in r²SCAN, unlike the bulk in these runs. r²SCAN tends to overestimate a metal's moments, so they may be too large or spurious. The methods differ by over half on the largest moment, which is part of their spread.", "r²SCAN": 1.38, "PBEsol": 1.39, "RPBE": 1.35}, {"member": "1.41 nm, of Ru12", "note": "It has moments in r²SCAN, unlike the bulk in these runs. r²SCAN tends to overestimate a metal's moments, so they may be too large or spurious. The methods differ by over half on the largest moment, which is part of their spread.", "r²SCAN": 1.34, "PBEsol": 1.39, "RPBE": 1.34}, {"member": "1.88 nm, of Ru16", "note": "It has moments in r²SCAN, unlike the bulk in these runs. r²SCAN tends to overestimate a metal's moments, so they may be too large or spurious. The methods differ by over half on the largest moment, which is part of their spread.", "r²SCAN": 1.28, "PBEsol": 1.31, "RPBE": 1.26}, {"member": "2.35 nm, of Ru20", "note": "It has moments in r²SCAN, unlike the bulk in these runs. r²SCAN tends to overestimate a metal's moments, so they may be too large or spurious. The methods differ by over half on the largest moment, which is part of their spread.", "r²SCAN": 1.22, "PBEsol": 1.24, "RPBE": 1.2}, {"member": "3.05 nm, of Ru26", "note": "It has moments in r²SCAN, unlike the bulk in these runs. r²SCAN tends to overestimate a metal's moments, so they may be too large or spurious. The methods differ by over half on the largest moment, which is part of their spread.", "r²SCAN": 1.25, "PBEsol": 1.25, "RPBE": 1.22}], "agreement": {"margin": 0.04, "all methods": {"on_each_member's_sign": {"agree": 9, "disagree": 0}, "on_each_pair's_order": {"agree": 31, "disagree": 0, "too_close_to_tell": 5}}, "PBEsol against r²SCAN": {"on_each_member's_sign": {"agree": 9, "disagree": 0}, "on_each_pair's_order": {"agree": 31, "disagree": 0, "too_close_to_tell": 5}, "mean_difference": 0.07, "mean_absolute_difference_as_percent_of_the_mean_size": 5.3, "mean_absolute_difference_in_changes_between_members_as_percent_of_their_mean_size": 41.1}, "RPBE against r²SCAN": {"on_each_member's_sign": {"agree": 9, "disagree": 0}, "on_each_pair's_order": {"agree": 31, "disagree": 0, "too_close_to_tell": 5}, "mean_difference": 0.0167, "mean_absolute_difference_as_percent_of_the_mean_size": 3.9, "mean_absolute_difference_in_changes_between_members_as_percent_of_their_mean_size": 32.5}, "PBEsol+SOC against r²SCAN": {"on_each_member's_sign": {"agree": 3, "disagree": 0}, "on_each_pair's_order": {"agree": 3, "disagree": 0}, "mean_difference": 0.00667, "mean_absolute_difference_as_percent_of_the_mean_size": 6.2, "mean_absolute_difference_in_changes_between_members_as_percent_of_their_mean_size": 100.0}}}, {"quantity": "the ballistic conductance per area along [0001], in 1/(fΩ m²)", "methods_and_checks": [{"for": ["0.23 nm, of Ru2", "1.17 nm, of Ru10", "1.41 nm, of Ru12", "1.88 nm, of Ru16", "2.35 nm, of Ru20", "3.05 nm, of Ru26"], "about": "Plane-wave DFT in VASP, for perfect, free-standing cuts through the crystal, relaxed in r²SCAN in their shortest repeat, and scaled to each other method's lattice. Sizes are nominal. The ballistic conductance counts the open channels at 300 K, and isn't a resistivity. It hasn't been checked against measurements."}, {"for": ["0.47 nm, of Ru4", "0.70 nm, of Ru6", "0.94 nm, of Ru8"], "about": "Plane-wave DFT in VASP, for perfect, free-standing cuts through the crystal, relaxed in r²SCAN in their shortest repeat, and scaled to each other method's lattice. PBEsol+SOC has spin–orbit coupling. Sizes are nominal. The ballistic conductance counts the open channels at 300 K, and isn't a resistivity. It hasn't been checked against measurements."}], "members": [{"member": "0.23 nm, of Ru2", "note": "The density hadn't fully settled in the relaxation's last step, so the structure and the moments that are listed with it are less sure. It has moments in r²SCAN, unlike the bulk in these runs. r²SCAN tends to overestimate a metal's moments, so they may be too large or spurious.", "r²SCAN": 1.77, "PBEsol": 2.03, "RPBE": 1.99}, {"member": "0.47 nm, of Ru4", "r²SCAN": 1.94, "PBEsol": 1.92, "RPBE": 1.88, "PBEsol+SOC": 1.78}, {"member": "0.70 nm, of Ru6", "note": "It has moments in r²SCAN, unlike the bulk in these runs. r²SCAN tends to overestimate a metal's moments, so they may be too large or spurious. The methods differ by over half on the largest moment, which is part of their spread.", "r²SCAN": 1.13, "PBEsol": 1.42, "RPBE": 1.32, "PBEsol+SOC": 1.31}, {"member": "0.94 nm, of Ru8", "note": "It has moments in r²SCAN, unlike the bulk in these runs. r²SCAN tends to overestimate a metal's moments, so they may be too large or spurious. The methods differ by over half on the largest moment, which is part of their spread.", "r²SCAN": 1.13, "PBEsol": 1.3, "RPBE": 1.25, "PBEsol+SOC": 1.22}, {"member": "1.17 nm, of Ru10", "note": "It has moments in r²SCAN, unlike the bulk in these runs. r²SCAN tends to overestimate a metal's moments, so they may be too large or spurious. The methods differ by over half on the largest moment, which is part of their spread.", "r²SCAN": 1.06, "PBEsol": 1.1, "RPBE": 1.07}, {"member": "1.41 nm, of Ru12", "note": "It has moments in r²SCAN, unlike the bulk in these runs. r²SCAN tends to overestimate a metal's moments, so they may be too large or spurious. The methods differ by over half on the largest moment, which is part of their spread.", "r²SCAN": 1.08, "PBEsol": 1.09, "RPBE": 1.06}, {"member": "1.88 nm, of Ru16", "note": "It has moments in r²SCAN, unlike the bulk in these runs. r²SCAN tends to overestimate a metal's moments, so they may be too large or spurious. The methods differ by over half on the largest moment, which is part of their spread.", "r²SCAN": 1.11, "PBEsol": 1.14, "RPBE": 1.1}, {"member": "2.35 nm, of Ru20", "note": "It has moments in r²SCAN, unlike the bulk in these runs. r²SCAN tends to overestimate a metal's moments, so they may be too large or spurious. The methods differ by over half on the largest moment, which is part of their spread.", "r²SCAN": 1.09, "PBEsol": 1.12, "RPBE": 1.08}, {"member": "3.05 nm, of Ru26", "note": "It has moments in r²SCAN, unlike the bulk in these runs. r²SCAN tends to overestimate a metal's moments, so they may be too large or spurious. The methods differ by over half on the largest moment, which is part of their spread.", "r²SCAN": 1.18, "PBEsol": 1.18, "RPBE": 1.16}], "agreement": {"margin": 0.05, "all methods": {"on_each_member's_sign": {"agree": 9, "disagree": 0}, "on_each_pair's_order": {"agree": 19, "disagree": 1, "too_close_to_tell": 16}}, "PBEsol against r²SCAN": {"on_each_member's_sign": {"agree": 9, "disagree": 0}, "on_each_pair's_order": {"agree": 19, "disagree": 1, "too_close_to_tell": 16}, "mean_difference": 0.09, "mean_absolute_difference_as_percent_of_the_mean_size": 7.4, "mean_absolute_difference_in_changes_between_members_as_percent_of_their_mean_size": 40.6}, "RPBE against r²SCAN": {"on_each_member's_sign": {"agree": 9, "disagree": 0}, "on_each_pair's_order": {"agree": 20, "disagree": 1, "too_close_to_tell": 15}, "mean_difference": 0.0467, "mean_absolute_difference_as_percent_of_the_mean_size": 5.7, "mean_absolute_difference_in_changes_between_members_as_percent_of_their_mean_size": 35.4}, "PBEsol+SOC against r²SCAN": {"on_each_member's_sign": {"agree": 3, "disagree": 0}, "on_each_pair's_order": {"agree": 2, "disagree": 0, "too_close_to_tell": 1}, "mean_difference": 0.0367, "mean_absolute_difference_as_percent_of_the_mean_size": 10.2, "mean_absolute_difference_in_changes_between_members_as_percent_of_their_mean_size": 42.0}}}, {"quantity": "the excess energy over the bulk and any surplus element, for the nominal surface, as a mean of both faces, in J/m²", "methods_and_checks": [{"for": ["0.23 nm, of Ru2", "1.17 nm, of Ru10", "1.41 nm, of Ru12", "1.88 nm, of Ru16", "2.35 nm, of Ru20", "3.05 nm, of Ru26"], "about": "Plane-wave DFT in VASP, for perfect, free-standing cuts through the crystal, relaxed in r²SCAN in their shortest repeat, and scaled to each other method's lattice. Sizes are nominal. The ballistic conductance counts the open channels at 300 K, and isn't a resistivity. It hasn't been checked against measurements."}, {"for": ["0.47 nm, of Ru4", "0.70 nm, of Ru6", "0.94 nm, of Ru8"], "about": "Plane-wave DFT in VASP, for perfect, free-standing cuts through the crystal, relaxed in r²SCAN in their shortest repeat, and scaled to each other method's lattice. PBEsol+SOC has spin–orbit coupling. Sizes are nominal. The ballistic conductance counts the open channels at 300 K, and isn't a resistivity. It hasn't been checked against measurements."}], "members": [{"member": "0.23 nm, of Ru2", "note": "The density hadn't fully settled in the relaxation's last step, so the structure and the moments that are listed with it are less sure. It has moments in r²SCAN, unlike the bulk in these runs. r²SCAN tends to overestimate a metal's moments, so they may be too large or spurious.", "r²SCAN": 2.96, "PBEsol": 3.37, "RPBE": 2.63}, {"member": "0.47 nm, of Ru4", "r²SCAN": 3.02, "PBEsol": 3.24, "RPBE": 2.58}, {"member": "0.70 nm, of Ru6", "note": "It has moments in r²SCAN, unlike the bulk in these runs. r²SCAN tends to overestimate a metal's moments, so they may be too large or spurious. The methods differ by over half on the largest moment, which is part of their spread.", "r²SCAN": 3.14, "PBEsol": 3.38, "RPBE": 2.7}, {"member": "0.94 nm, of Ru8", "note": "It has moments in r²SCAN, unlike the bulk in these runs. r²SCAN tends to overestimate a metal's moments, so they may be too large or spurious. The methods differ by over half on the largest moment, which is part of their spread.", "r²SCAN": 3.2, "PBEsol": 3.43, "RPBE": 2.75}, {"member": "1.17 nm, of Ru10", "note": "It has moments in r²SCAN, unlike the bulk in these runs. r²SCAN tends to overestimate a metal's moments, so they may be too large or spurious. The methods differ by over half on the largest moment, which is part of their spread.", "r²SCAN": 3.16, "PBEsol": 3.41, "RPBE": 2.73}, {"member": "1.41 nm, of Ru12", "note": "It has moments in r²SCAN, unlike the bulk in these runs. r²SCAN tends to overestimate a metal's moments, so they may be too large or spurious. The methods differ by over half on the largest moment, which is part of their spread.", "r²SCAN": 3.19, "PBEsol": 3.44, "RPBE": 2.75}, {"member": "1.88 nm, of Ru16", "note": "It has moments in r²SCAN, unlike the bulk in these runs. r²SCAN tends to overestimate a metal's moments, so they may be too large or spurious. The methods differ by over half on the largest moment, which is part of their spread.", "r²SCAN": 3.17, "PBEsol": 3.42, "RPBE": 2.74}, {"member": "2.35 nm, of Ru20", "note": "It has moments in r²SCAN, unlike the bulk in these runs. r²SCAN tends to overestimate a metal's moments, so they may be too large or spurious. The methods differ by over half on the largest moment, which is part of their spread.", "r²SCAN": 3.17, "PBEsol": 3.42, "RPBE": 2.73}, {"member": "3.05 nm, of Ru26", "note": "It has moments in r²SCAN, unlike the bulk in these runs. r²SCAN tends to overestimate a metal's moments, so they may be too large or spurious. The methods differ by over half on the largest moment, which is part of their spread.", "r²SCAN": 3.18, "PBEsol": 3.42, "RPBE": 2.74}], "agreement": {"margin": 0.03, "all methods": {"on_each_member's_sign": {"agree": 9, "disagree": 0}, "on_each_pair's_order": {"agree": 16, "disagree": 1, "too_close_to_tell": 19}}, "PBEsol against r²SCAN": {"on_each_member's_sign": {"agree": 9, "disagree": 0}, "on_each_pair's_order": {"agree": 16, "disagree": 1, "too_close_to_tell": 19}, "mean_difference": 0.26, "mean_absolute_difference_as_percent_of_the_mean_size": 8.3, "mean_absolute_difference_in_changes_between_members_as_percent_of_their_mean_size": 54.5}, "RPBE against r²SCAN": {"on_each_member's_sign": {"agree": 9, "disagree": 0}, "on_each_pair's_order": {"agree": 17, "disagree": 1, "too_close_to_tell": 18}, "mean_difference": -0.427, "mean_absolute_difference_as_percent_of_the_mean_size": 13.6, "mean_absolute_difference_in_changes_between_members_as_percent_of_their_mean_size": 34.0}}}]}